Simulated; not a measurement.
{"property": "segregation of a dopant, solute or vacancy to a planar fault", "host": "RuAl", "host_structure": "B2", "fault": "top of the slip by [0 0 1] on (1 1 0)", "guest": "Zr on a site of Ru", "series": ["Guests on sites of Ru at the top of the slip by [0 0 1] on (1 1 0) in B2 RuAl"], "definition": "A segregation energy is that of the cell with the guest at a site, less that with it at the reference, 9.5 Å from the fault's middle. A negative one means that the fault binds the guest. The crystal has slipped by 0.50 of the vector, where its energy is highest, so a negative one lowers the barrier to slip.", "method": "r²SCAN, with plane waves and PAW, in a fixed periodic cell of 120 sites, in which the faults lie 21 Å apart and the guest 8.4 Å from its images. The learned potential PET-MAD, which knows no charge, relaxed 15 starts, with the guest or its neighbours pushed off each site. r²SCAN relaxed every atom, from each ideal site, keeping each start's symmetry, with each atomic plane's centre held sideways. The plane waves faded out smoothly about a cutoff of 450 eV, with Gaussian smearing of 0.2 eV, and energies are taken to zero width. It was relaxed on 3×3×1 k-points, and its energy is on 9×8×3. The DFT code's search for lower electronic states ran on each final structure, on the coarser mesh, and included magnetic ones. PBEsol and RPBE repeated the main sites as single points on r²SCAN's structures, at 360 and 360 eV. The structures were scaled by 0.998 for PBEsol and 1.013 for RPBE, which brings the pure host to that functional's own volume. There is no spin–orbit coupling, and no vibration or temperature. Neighbours are listed out to 3.15 Å, or to 1.22 times the nearest one's distance if that is more.", "known_errors": "These segregation energies haven't been checked against measurements. Wider or longer cells, or denser k-meshes, moved the energies of ten substitutional solutes in nonmagnetic elemental metals by 0.005 eV (5%) on average, and at most by 0.02. Larger cells weren't tried in compounds. A search with three times the starts and no symmetry changed one of 13 cases drawn at random, none of them an interstitial, by over 0.01 eV. That was Ni in TiN, by 0.06, which can leave its site in several directions. A metal's expansion is an estimate, corrected by the finer mesh's stress and a guessed stiffness, and can differ by 0.05 Å from its relaxed structure's.", "doubts": ["Some of these results are doubtful; see the notes after them."], "segregation_energy_on_the_site_nearest_the_fault's_middle_eV": {"r2SCAN": -0.412, "PBEsol": -0.63, "RPBE": -0.527}, "agreement": "The methods agree on the sign. They span 0.218, or 42% of their mean size.", "sites": [{"height_ang": -0.91, "segregation_energy_eV": {"r2SCAN": -0.412, "PBEsol": -0.63, "RPBE": -0.527}, "r2SCAN": {"without_the_guest": {"neighbours_ang": "1 Al at 2.441, 4 Al at 2.602, 2 Al at 2.675, 2 Ru at 2.983, 2 Ru at 3.102", "bader_charge_e": -1.7, "moment_muB": 0.39}, "neighbours_ang": "1 Al at 2.619, 4 Al at 2.801, 2 Al at 2.866, 2 Ru at 2.894, 2 Ru at 3.055", "move_off_the_site_ang": 0.07, "bader_charge_e": 1.38, "moment_muB": -0.01, "segregation_on_the_coarser_mesh_eV": -0.402}}, {"height_ang": -3.19, "segregation_energy_eV": {"r2SCAN": 0.619, "PBEsol": 0.412, "RPBE": 0.42}, "r2SCAN": {"without_the_guest": {"neighbours_ang": "2 Al at 2.470, 6 Al at 2.583, 2 Ru at 2.954, 2 Ru at 2.983, 2 Ru at 3.102", "bader_charge_e": -2.39, "moment_muB": 0.03}, "neighbours_ang": "2 Ru at 2.710, 2 Al at 2.752, 2 Al at 2.763, 4 Al at 2.769, 1 Ru at 2.889, 1 Ru at 2.907, 2 Ru at 3.102", "move_off_the_site_ang": 0.13, "bader_charge_e": 1.28, "moment_muB": -0.0, "segregation_on_the_coarser_mesh_eV": 0.632}}, {"height_ang": -5.26, "segregation_energy_eV": {"r2SCAN": -0.118}, "r2SCAN": {"without_the_guest": {"neighbours_ang": "6 Al at 2.585, 2 Al at 2.595, 2 Ru at 2.954, 2 Ru at 2.983, 2 Ru at 3.007", "bader_charge_e": -2.11, "moment_muB": -0.01}, "neighbours_ang": "4 Al at 2.796, 2 Ru at 2.819, 3 Al at 2.822, 1 Al at 2.825, 2 Ru at 2.829, 2 Ru at 2.903", "move_off_the_site_ang": 0.01, "bader_charge_e": 1.34, "moment_muB": -0.01, "segregation_on_the_coarser_mesh_eV": -0.129}}, {"height_ang": -7.4, "segregation_energy_eV": {"r2SCAN": 0.034}, "r2SCAN": {"without_the_guest": {"neighbours_ang": "4 Al at 2.580, 4 Al at 2.584, 2 Ru at 2.969, 2 Ru at 2.983, 2 Ru at 3.007", "bader_charge_e": -2.14, "moment_muB": -0.01}, "neighbours_ang": "4 Al at 2.794, 3 Al at 2.801, 1 Al at 2.805, 2 Ru at 2.824, 2 Ru at 2.840, 2 Ru at 2.903", "move_off_the_site_ang": 0.01, "bader_charge_e": 1.31, "moment_muB": 0.01, "segregation_on_the_coarser_mesh_eV": -0.01}}, {"height_ang": -9.49, "role": "the reference", "stands_at_eV": 0.0, "r2SCAN": {"without_the_guest": {"neighbours_ang": "6 Al at 2.583, 2 Al at 2.592, 2 Ru at 2.969, 2 Ru at 2.983, 2 Ru at 2.992", "bader_charge_e": -2.1, "moment_muB": 0.01}, "neighbours_ang": "4 Al at 2.791, 4 Al at 2.810, 4 Ru at 2.832, 2 Ru at 2.897", "move_off_the_site_ang": 0.02, "bader_charge_e": 1.33, "moment_muB": 0.0}}], "clean_fault_r2SCAN": {"energy_mJ_per_m2": 1130, "expansion_along_the_normal_ang": 0.31, "volume_for_each_site_ang3": 13.47}, "perfect_crystal_r2SCAN": {"space_group": "Pm-3m (221)", "unstrained_cell_to_which_the_indices_refer": {"a_ang": 2.983, "b_ang": 2.983, "c_ang": 2.983, "alpha": 90.0, "beta": 90.0, "gamma": 90.0}, "bulk_modulus_at_fixed_shape_and_sites_GPa": 220}, "structures_r2SCAN": {"about": "The atoms are those nearest the guest, in Å from it, with z along the fault's normal.", "cell_ang": [[0.0, 8.438, 0.0], [-8.95, 0.0, 0.0], [-1.492, 0.0, 21.407]], "at_a_height_of_-0.91_ang": ["Zr 0.000 0.000 0.000", "Al -0.003 0.000 2.619", "Al 1.616 -2.259 -0.368", "Al 1.616 2.259 -0.368", "Al -1.617 -2.259 -0.368", "Al -1.617 2.259 -0.368", "Al 1.572 0.000 -2.397", "Al -1.575 0.000 -2.395", "Ru 2.891 0.000 -0.074", "Ru -2.895 0.000 -0.073", "Ru 0.000 -2.051 -2.265", "Ru 0.000 2.051 -2.265", "Ru 1.512 -2.062 2.083", "Ru 1.512 2.062 2.083", "Ru -1.513 -2.061 2.083", "Ru -1.513 2.061 2.083", "Al 2.998 0.000 2.384", "Al -2.996 0.000 2.385", "Ru 0.001 4.219 -0.078", "Ru 2.992 -2.112 -2.365", "Ru 2.992 2.112 -2.365", "Ru -2.992 -2.114 -2.367", "Ru -2.992 2.114 -2.367", "Ru -0.002 0.000 -4.413", "Ru 1.535 0.000 4.427", "Ru -1.536 0.000 4.430"], "at_the_reference": ["Zr 0.000 0.000 0.000", "Al 1.609 -2.280 -0.041", "Al 1.609 2.280 -0.041", "Al -1.609 -2.280 -0.041", "Al -1.609 2.280 -0.041", "Al 1.615 0.000 2.298", "Al -1.615 0.000 2.299", "Al 1.602 0.000 -2.310", "Al -1.602 0.000 -2.310", "Ru -2.830 0.000 -0.019", "Ru 2.831 0.000 -0.019", "Ru 0.000 -2.015 1.991", "Ru 0.000 2.015 1.991", "Ru 0.000 -2.030 -2.066", "Ru 0.000 2.030 -2.066", "Ru 2.991 -2.112 2.080", "Ru 2.991 2.112 2.080", "Ru -2.990 -2.113 2.079", "Ru -2.990 2.113 2.079", "Ru 0.000 4.219 -0.016", "Ru 0.001 0.000 4.247", "Ru 2.992 -2.112 -2.158", "Ru 2.992 2.112 -2.158", "Ru -2.992 -2.111 -2.158", "Ru -2.992 2.111 -2.158", "Ru 0.000 0.000 -4.266"]}, "notes_on_the_results": {"doubts": ["The two farthest sites differ by 0.034 eV, or 5% of the largest energy near the fault, so the reference is that uncertain.", "r²SCAN gave the host's atoms moments of up to 0.39 μB, though it isn't a magnet, and magnetised the fault even without a guest. It tends to overstate metals' magnetism.", "This is the straight path's top. Without a guest, a path that relaxes sideways is 9% lower in r²SCAN."]}, "run_times": ["r²SCAN relaxation of the perfect crystal, in the DFT code (2 atoms): 15 s on 8 vCPUs (AMD EPYC).", "r²SCAN single points of the perfect crystal, in the DFT code (20 atoms): 61 s on 8 vCPUs (AMD EPYC).", "r²SCAN relaxations and single points along a slip, in the DFT code (20 atoms): 681 s on 16 vCPUs (AMD EPYC).", "a search of a guest's sites and forms on the learned potential PET-MAD (120 atoms): 35 s on 16 vCPUs (Intel Xeon).", "r²SCAN runs of the wide cell without a guest, in the DFT code, 2 runs (120 atoms): 260 to 501 s each on 16 vCPUs (Intel Xeon).", "r²SCAN relaxation and single point of a guest at one site, in the DFT code, 5 runs (120 atoms): 1,279 to 4,890 s each on 32 vCPUs (AMD EPYC, AMD EPYC 9755, Intel Xeon).", "PBEsol search for the perfect crystal's volume, in the DFT code (2 atoms): 6 s on 8 vCPUs (AMD EPYC).", "PBEsol single points on r²SCAN's structures, in the DFT code, 3 runs (120 atoms): 26 to 27 s each on one H100.", "RPBE search for the perfect crystal's volume, in the DFT code (2 atoms): 9 s on 8 vCPUs (AMD EPYC).", "RPBE single points on r²SCAN's structures, in the DFT code, 3 runs (120 atoms): 27 to 30 s each on one H100."]}